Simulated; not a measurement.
{"series": "Thermal ALD on CoSi₂(111) from Co2(CO)8", "what_changes": "the co-reactant", "about": "These values are gathered from the members' own records, and the series may have further members that aren't given here. A pair of members is compared in the methods that have both. The methods disagree on it if two put it in opposite orders, each by more than any stated margin, and it's otherwise too close to tell if one is within that margin. Signs are counted likewise. A percentage is null where the mean size is within the margin. Agreement between methods doesn't show that they're right.", "quantities": [{"quantity": "the lowest temperature at which the film grows, limited or not, in K", "methods_and_checks": ["Our own mean-field simulations of thermal ALD on one face of the film, every 25 °C from 50 to 650 °C, with rate constants from plane-wave DFT: rev-vdW-DF2's structures and vibrations, and each functional's single points. Doses are 10 Pa of the precursor for 2 s and 100 Pa of each co-reactant for 10 s. optB88-vdW is close kin to rev-vdW-DF2, and RPBE has no dispersion, which can give a molecule a false barrier to landing. The model has only the film's own surface and buries free carbon only where a quantity says so, so it can miss the decomposition that ends a real window. It assumes that by-products never return, so that an uphill cycle can run, that a dose of Si or B limits itself, and that just one layer of a compound film can react in a cycle, and mixes freely. It also assumes that H and a co-reactant's own species don't crowd the precursor's, though in DFT's layers they do. Many windows rest on that, so a note gives rev-vdW-DF2's value with shared crowding where it differs. Each cycle has its own list of steps, whose choice can change a carbon-bearing precursor's growth hundreds of times, and decide whether there is any. A full layer can jam, since a step's products need their whole size in it, which can give a false lack of growth. Growth can be very sensitive to those sizes: making one residue 7% smaller cut one cycle's a hundredfold, and giving fragments that differ only in H their own sizes, in place of one, moved some onsets by over 200 K, in several functionals alike. Growth counts as the film's where it's near its composition, the precursor doesn't go on depositing with its residues, and no one foreign solid stays favoured, with over one atom a nm² of its foreign elements on the face, through all the doses (in unlimited growth, the precursor's) of the last cycle, or of most of the last ones where they swing. One usually is after some dose, so a real film may be impure. Growth doesn't count as self-limited where a longer dose of the precursor, or of a co-reactant with Al or Zn, was found to raise the deposit steeply, to several layers. All four functionals put every checked deposition from a halide, a carbonyl or RuO4 too far uphill, by about half of its enthalpy's mean size, so a lack of growth, or etching, may be false even where they agree. This model missed our pass mark against published processes (70% of each outcome right, and temperatures within 50 K, better than guessing their median and 75% in order). So did an earlier version, whose cases guided its changes. It ran at its own doses, on flat faces, and is fitted to no case, but wasn't built blind to any. Growth counted, self-limited or not, at any temperature that the paper tried, unless one foreign solid stayed favoured. The figures are rev-vdW-DF2's. Its new cases are too few for a pass. Of 6 processes that grew the metal, it grew it in 3, but all of those are just old cases with one more dose. In 6 that grew an oxide or a nitride, it grew no metal, but nothing else either. For 7 precursors, its temperatures of decomposition were a mean 219 K from the published ones (42% of the absolute temperature; +162 K with its sign), or 120 K (23%; +40 K) if their carbon can become graphite, against 85 K for guessing their median. Many of the published ones are only upper bounds, and one is disputed. On the old cases, which are no test of the changes, it grew the metal in 19 of the 24 that did (RPBE in 4, and rev-vdW-DF2 in 2 if every adsorbate crowds every other), and wrongly in 3 of the 11 that didn't. It was off by 78 K (16%; +58 K) in 18 lowest reported temperatures of growth, against 47 K for guessing, and by 267 K (50%; +255 K) in 8 of decomposition, or 126 K (24%; +37 K) with graphite, against 86 K. Temperatures outside 50 to 650 °C count as those ends, and without graphite 9 of the 15 precursors didn't decompose below 650 °C. Most of the processes that grew the metal burn the ligands of Ru, Rh or Ir, and none confirms the model's growth from a chloride, or of a silicide or an aluminide. The model also missed our pass mark on published processes for Co, Cu, Ni, Pt, W and four nitrides, with no silicide or aluminide among them. They were listed beforehand, but the model was then changed after runs on closely related cycles, and a few weren't calculated. In rev-vdW-DF2 it grew the metal in 13 of 15 that did (7 if every adsorbate crowds every other, and 4 in RPBE), though two of those were only a Cu precursor's own decomposition. The count stayed at 13 until more of nitrogen's steps were added, which made it 14, but that came after these results had been seen, so the gain is no test. It grew the metal in just 2 of 12 more that had been set aside as poorer tests. It grew a conducting nitride in 2 of 10 that did, and only from 450 °C. Of 28 that gave an oxide, another nitride or nothing, it wrongly grew the conductor in 11 (4 with that crowding), and nothing in 14. With O₂ or O₃ as the only co-reactant, all 12 processes of Co, Cu, Ni and W really gave oxides, but it gave the metal in 7. It was off by a mean 122 K (23% of the absolute temperature; +89 K with its sign) in 11 lowest reported temperatures of growth, most of all on the nitrides, against 79 K for guessing their median. In 11 temperatures of decomposition, many only bounds and none on Cu or Ni, it was off by 264 K (51%; +264 K), or 135 K (26%; +84 K) with graphite, against 66 K. Those figures count as 650 °C the 2 that didn't grow below that, and the 7 that didn't decompose (1 with graphite)."], "members": [{"member": "Si2Cl6 and then H2", "note": "None up to 923 K in rev-vdW-DF2, r²SCAN+rVV10, optB88-vdW and RPBE. Any metal from the precursor by itself grows at this compound face's rates, though it would soon cover the face, so such growth may be false. The precursor's carbon has no sink in the model's main runs, so any that stays shuts the face, and limits the growth by assumption. A lack of deposition by the precursor alone, or a window's upper end, is therefore no sign that it's stable. In the other limit, if its carbon can also become graphite with no barrier, which may be too easy, the precursor alone first goes on depositing at 275 °C in rev-vdW-DF2. Only bare C atoms and chains become graphite, so any other fragments can jam the face, and delay that by over 100 K."}, {"member": "Si2H6", "note": "None up to 923 K in rev-vdW-DF2, r²SCAN+rVV10 and optB88-vdW. The cycles already deposit from 523 K in rev-vdW-DF2 (solid SiC), 448 K in r²SCAN+rVV10 (solid SiC) and 523 K in optB88-vdW (solid SiC), and only the favouring of that solid keeps this from counting. How much of it would form wasn't calculated. Any metal from the precursor by itself grows at this compound face's rates, though it would soon cover the face, so such growth may be false. The precursor's carbon has no sink in the model's main runs, so any that stays shuts the face, and limits the growth by assumption. A lack of deposition by the precursor alone, or a window's upper end, is therefore no sign that it's stable. In the other limit, if its carbon can also become graphite with no barrier, which may be too easy, the precursor alone first goes on depositing at 275 °C in rev-vdW-DF2. Only bare C atoms and chains become graphite, so any other fragments can jam the face, and delay that by over 100 K. In rev-vdW-DF2 at 375 °C a dose converts or removes nearly all of the main solid in the one layer within reach, so with a deeper reach it might go on.", "RPBE": 548.0}, {"member": "Si3H8", "note": "None up to 923 K in rev-vdW-DF2, r²SCAN+rVV10, optB88-vdW and RPBE. With shared crowding, 698 K. The cycles already deposit from 523 K in rev-vdW-DF2 (solid SiC), 448 K in r²SCAN+rVV10 (solid SiC) and 523 K in optB88-vdW (solid SiC), and only the favouring of that solid keeps this from counting. How much of it would form wasn't calculated. Any metal from the precursor by itself grows at this compound face's rates, though it would soon cover the face, so such growth may be false. The precursor's carbon has no sink in the model's main runs, so any that stays shuts the face, and limits the growth by assumption. A lack of deposition by the precursor alone, or a window's upper end, is therefore no sign that it's stable. In the other limit, if its carbon can also become graphite with no barrier, which may be too easy, the precursor alone first goes on depositing at 275 °C in rev-vdW-DF2. Only bare C atoms and chains become graphite, so any other fragments can jam the face, and delay that by over 100 K. In rev-vdW-DF2 at 375 °C a dose converts or removes nearly all of the main solid in the one layer within reach, so with a deeper reach it might go on."}, {"member": "SiCl4 and then H2", "note": "None up to 923 K in rev-vdW-DF2, r²SCAN+rVV10, optB88-vdW and RPBE. Any metal from the precursor by itself grows at this compound face's rates, though it would soon cover the face, so such growth may be false. The precursor's carbon has no sink in the model's main runs, so any that stays shuts the face, and limits the growth by assumption. A lack of deposition by the precursor alone, or a window's upper end, is therefore no sign that it's stable. In the other limit, if its carbon can also become graphite with no barrier, which may be too easy, the precursor alone first goes on depositing at 275 °C in rev-vdW-DF2. Only bare C atoms and chains become graphite, so any other fragments can jam the face, and delay that by over 100 K."}, {"member": "SiH2Cl2", "note": "None up to 923 K in rev-vdW-DF2, r²SCAN+rVV10, optB88-vdW and RPBE. Any metal from the precursor by itself grows at this compound face's rates, though it would soon cover the face, so such growth may be false. The precursor's carbon has no sink in the model's main runs, so any that stays shuts the face, and limits the growth by assumption. A lack of deposition by the precursor alone, or a window's upper end, is therefore no sign that it's stable. In the other limit, if its carbon can also become graphite with no barrier, which may be too easy, the precursor alone first goes on depositing at 275 °C in rev-vdW-DF2. Only bare C atoms and chains become graphite, so any other fragments can jam the face, and delay that by over 100 K. Near or below the simulated amounts of Cl*, DFT's layers rebuild the face or react, so their saturation is unsure, and a real face may go on reacting."}, {"member": "SiH2I2", "note": "None up to 923 K in rev-vdW-DF2, r²SCAN+rVV10, optB88-vdW and RPBE. The cycles already deposit from 523 K in optB88-vdW (solid SiC), and only the favouring of that solid keeps this from counting. How much of it would form wasn't calculated. Any metal from the precursor by itself grows at this compound face's rates, though it would soon cover the face, so such growth may be false. The precursor's carbon has no sink in the model's main runs, so any that stays shuts the face, and limits the growth by assumption. A lack of deposition by the precursor alone, or a window's upper end, is therefore no sign that it's stable. In the other limit, if its carbon can also become graphite with no barrier, which may be too easy, the precursor alone first goes on depositing at 275 °C in rev-vdW-DF2. Only bare C atoms and chains become graphite, so any other fragments can jam the face, and delay that by over 100 K."}, {"member": "SiH3CH3", "note": "None up to 923 K in rev-vdW-DF2, r²SCAN+rVV10, optB88-vdW and RPBE. With shared crowding, 598 K. The cycles already deposit from 523 K in rev-vdW-DF2 (solid C) and 523 K in optB88-vdW (solid C), and only the favouring of that solid keeps this from counting. How much of it would form wasn't calculated. Any metal from the precursor by itself grows at this compound face's rates, though it would soon cover the face, so such growth may be false. The precursor's carbon has no sink in the model's main runs, so any that stays shuts the face, and limits the growth by assumption. A lack of deposition by the precursor alone, or a window's upper end, is therefore no sign that it's stable. In the other limit, if its carbon can also become graphite with no barrier, which may be too easy, the precursor alone first goes on depositing at 275 °C in rev-vdW-DF2. Only bare C atoms and chains become graphite, so any other fragments can jam the face, and delay that by over 100 K. In rev-vdW-DF2 at 375 °C a dose converts or removes nearly all of the main solid in the one layer within reach, so with a deeper reach it might go on."}, {"member": "SiH3Cl", "note": "None up to 923 K in rev-vdW-DF2, r²SCAN+rVV10, optB88-vdW and RPBE. The cycles already deposit from 523 K in rev-vdW-DF2 (solid SiC) and 523 K in optB88-vdW (solid SiC), and only the favouring of that solid keeps this from counting. How much of it would form wasn't calculated. Any metal from the precursor by itself grows at this compound face's rates, though it would soon cover the face, so such growth may be false. The precursor's carbon has no sink in the model's main runs, so any that stays shuts the face, and limits the growth by assumption. A lack of deposition by the precursor alone, or a window's upper end, is therefore no sign that it's stable. In the other limit, if its carbon can also become graphite with no barrier, which may be too easy, the precursor alone first goes on depositing at 275 °C in rev-vdW-DF2. Only bare C atoms and chains become graphite, so any other fragments can jam the face, and delay that by over 100 K. CoCl2 leaves as fast as its vapour pressure in the model allows at 275 to 350 °C in r²SCAN+rVV10. That rate is an upper bound, and the pressure can be several powers of ten off, so any etching, onset or end of growth there is unsure. In rev-vdW-DF2 at 375 °C a dose converts or removes nearly all of the main solid in the one layer within reach, so with a deeper reach it might go on."}, {"member": "SiH3N(CH3)2", "note": "None up to 923 K in rev-vdW-DF2, r²SCAN+rVV10, optB88-vdW and RPBE. With shared crowding, 648 K. The cycles already deposit from 523 K in rev-vdW-DF2 (solid C), 448 K in r²SCAN+rVV10 (solid C) and 523 K in optB88-vdW (solid C), and only the favouring of that solid keeps this from counting. How much of it would form wasn't calculated. Any metal from the precursor by itself grows at this compound face's rates, though it would soon cover the face, so such growth may be false. The precursor's carbon has no sink in the model's main runs, so any that stays shuts the face, and limits the growth by assumption. A lack of deposition by the precursor alone, or a window's upper end, is therefore no sign that it's stable. In the other limit, if its carbon can also become graphite with no barrier, which may be too easy, the precursor alone first goes on depositing at 275 °C in rev-vdW-DF2. Only bare C atoms and chains become graphite, so any other fragments can jam the face, and delay that by over 100 K. In rev-vdW-DF2 at 375 °C a dose converts or removes nearly all of the main solid in the one layer within reach, so with a deeper reach it might go on."}, {"member": "SiH4", "note": "None up to 923 K in rev-vdW-DF2, r²SCAN+rVV10 and optB88-vdW. The cycles already deposit from 523 K in rev-vdW-DF2 (solid SiC), 448 K in r²SCAN+rVV10 (solid SiC) and 523 K in optB88-vdW (solid SiC), and only the favouring of that solid keeps this from counting. How much of it would form wasn't calculated. Any metal from the precursor by itself grows at this compound face's rates, though it would soon cover the face, so such growth may be false. The precursor's carbon has no sink in the model's main runs, so any that stays shuts the face, and limits the growth by assumption. A lack of deposition by the precursor alone, or a window's upper end, is therefore no sign that it's stable. In the other limit, if its carbon can also become graphite with no barrier, which may be too easy, the precursor alone first goes on depositing at 275 °C in rev-vdW-DF2. Only bare C atoms and chains become graphite, so any other fragments can jam the face, and delay that by over 100 K. In rev-vdW-DF2 at 375 °C a dose converts or removes nearly all of the main solid in the one layer within reach, so with a deeper reach it might go on.", "RPBE": 548.0}, {"member": "SiH4 and then H2", "note": "None up to 923 K in rev-vdW-DF2, r²SCAN+rVV10 and optB88-vdW. The cycles already deposit from 523 K in rev-vdW-DF2 (solid SiO2), 448 K in r²SCAN+rVV10 (solid SiO2) and 523 K in optB88-vdW (solid SiC), and only the favouring of that solid keeps this from counting. How much of it would form wasn't calculated. Any metal from the precursor by itself grows at this compound face's rates, though it would soon cover the face, so such growth may be false. The precursor's carbon has no sink in the model's main runs, so any that stays shuts the face, and limits the growth by assumption. A lack of deposition by the precursor alone, or a window's upper end, is therefore no sign that it's stable. In the other limit, if its carbon can also become graphite with no barrier, which may be too easy, the precursor alone first goes on depositing at 275 °C in rev-vdW-DF2. Only bare C atoms and chains become graphite, so any other fragments can jam the face, and delay that by over 100 K. In rev-vdW-DF2 at 375 °C a dose converts or removes nearly all of the main solid in the one layer within reach, so with a deeper reach it might go on.", "RPBE": 523.0}, {"member": "SiHCl3 and then H2", "note": "None up to 923 K in rev-vdW-DF2, r²SCAN+rVV10, optB88-vdW and RPBE. The cycles already deposit from 523 K in rev-vdW-DF2 (solid SiO2), and only the favouring of that solid keeps this from counting. How much of it would form wasn't calculated. Any metal from the precursor by itself grows at this compound face's rates, though it would soon cover the face, so such growth may be false. The precursor's carbon has no sink in the model's main runs, so any that stays shuts the face, and limits the growth by assumption. A lack of deposition by the precursor alone, or a window's upper end, is therefore no sign that it's stable. In the other limit, if its carbon can also become graphite with no barrier, which may be too easy, the precursor alone first goes on depositing at 275 °C in rev-vdW-DF2. Only bare C atoms and chains become graphite, so any other fragments can jam the face, and delay that by over 100 K."}]}, {"quantity": "the width of the film's window of self-limited growth up to 400 °C, in K (25 for each temperature in it)", "methods_and_checks": ["Our own mean-field simulations of thermal ALD on one face of the film, every 25 °C from 50 to 650 °C, with rate constants from plane-wave DFT: rev-vdW-DF2's structures and vibrations, and each functional's single points. Doses are 10 Pa of the precursor for 2 s and 100 Pa of each co-reactant for 10 s. optB88-vdW is close kin to rev-vdW-DF2, and RPBE has no dispersion, which can give a molecule a false barrier to landing. The model has only the film's own surface and buries free carbon only where a quantity says so, so it can miss the decomposition that ends a real window. It assumes that by-products never return, so that an uphill cycle can run, that a dose of Si or B limits itself, and that just one layer of a compound film can react in a cycle, and mixes freely. It also assumes that H and a co-reactant's own species don't crowd the precursor's, though in DFT's layers they do. Many windows rest on that, so a note gives rev-vdW-DF2's value with shared crowding where it differs. Each cycle has its own list of steps, whose choice can change a carbon-bearing precursor's growth hundreds of times, and decide whether there is any. A full layer can jam, since a step's products need their whole size in it, which can give a false lack of growth. Growth can be very sensitive to those sizes: making one residue 7% smaller cut one cycle's a hundredfold, and giving fragments that differ only in H their own sizes, in place of one, moved some onsets by over 200 K, in several functionals alike. Growth counts as the film's where it's near its composition, the precursor doesn't go on depositing with its residues, and no one foreign solid stays favoured, with over one atom a nm² of its foreign elements on the face, through all the doses (in unlimited growth, the precursor's) of the last cycle, or of most of the last ones where they swing. One usually is after some dose, so a real film may be impure. Growth doesn't count as self-limited where a longer dose of the precursor, or of a co-reactant with Al or Zn, was found to raise the deposit steeply, to several layers. All four functionals put every checked deposition from a halide, a carbonyl or RuO4 too far uphill, by about half of its enthalpy's mean size, so a lack of growth, or etching, may be false even where they agree. This model missed our pass mark against published processes (70% of each outcome right, and temperatures within 50 K, better than guessing their median and 75% in order). So did an earlier version, whose cases guided its changes. It ran at its own doses, on flat faces, and is fitted to no case, but wasn't built blind to any. Growth counted, self-limited or not, at any temperature that the paper tried, unless one foreign solid stayed favoured. The figures are rev-vdW-DF2's. Its new cases are too few for a pass. Of 6 processes that grew the metal, it grew it in 3, but all of those are just old cases with one more dose. In 6 that grew an oxide or a nitride, it grew no metal, but nothing else either. For 7 precursors, its temperatures of decomposition were a mean 219 K from the published ones (42% of the absolute temperature; +162 K with its sign), or 120 K (23%; +40 K) if their carbon can become graphite, against 85 K for guessing their median. Many of the published ones are only upper bounds, and one is disputed. On the old cases, which are no test of the changes, it grew the metal in 19 of the 24 that did (RPBE in 4, and rev-vdW-DF2 in 2 if every adsorbate crowds every other), and wrongly in 3 of the 11 that didn't. It was off by 78 K (16%; +58 K) in 18 lowest reported temperatures of growth, against 47 K for guessing, and by 267 K (50%; +255 K) in 8 of decomposition, or 126 K (24%; +37 K) with graphite, against 86 K. Temperatures outside 50 to 650 °C count as those ends, and without graphite 9 of the 15 precursors didn't decompose below 650 °C. Most of the processes that grew the metal burn the ligands of Ru, Rh or Ir, and none confirms the model's growth from a chloride, or of a silicide or an aluminide. The model also missed our pass mark on published processes for Co, Cu, Ni, Pt, W and four nitrides, with no silicide or aluminide among them. They were listed beforehand, but the model was then changed after runs on closely related cycles, and a few weren't calculated. In rev-vdW-DF2 it grew the metal in 13 of 15 that did (7 if every adsorbate crowds every other, and 4 in RPBE), though two of those were only a Cu precursor's own decomposition. The count stayed at 13 until more of nitrogen's steps were added, which made it 14, but that came after these results had been seen, so the gain is no test. It grew the metal in just 2 of 12 more that had been set aside as poorer tests. It grew a conducting nitride in 2 of 10 that did, and only from 450 °C. Of 28 that gave an oxide, another nitride or nothing, it wrongly grew the conductor in 11 (4 with that crowding), and nothing in 14. With O₂ or O₃ as the only co-reactant, all 12 processes of Co, Cu, Ni and W really gave oxides, but it gave the metal in 7. It was off by a mean 122 K (23% of the absolute temperature; +89 K with its sign) in 11 lowest reported temperatures of growth, most of all on the nitrides, against 79 K for guessing their median. In 11 temperatures of decomposition, many only bounds and none on Cu or Ni, it was off by 264 K (51%; +264 K), or 135 K (26%; +84 K) with graphite, against 66 K. Those figures count as 650 °C the 2 that didn't grow below that, and the 7 that didn't decompose (1 with graphite)."], "members": [{"member": "Si2Cl6 and then H2", "note": "Any metal from the precursor by itself grows at this compound face's rates, though it would soon cover the face, so such growth may be false. The precursor's carbon has no sink in the model's main runs, so any that stays shuts the face, and limits the growth by assumption. A lack of deposition by the precursor alone, or a window's upper end, is therefore no sign that it's stable. In the other limit, if its carbon can also become graphite with no barrier, which may be too easy, the precursor alone first goes on depositing at 275 °C in rev-vdW-DF2. Only bare C atoms and chains become graphite, so any other fragments can jam the face, and delay that by over 100 K.", "rev-vdW-DF2": 0.0, "r²SCAN+rVV10": 0.0, "optB88-vdW": 0.0, "RPBE": 0.0}, {"member": "Si2H6", "note": "Any metal from the precursor by itself grows at this compound face's rates, though it would soon cover the face, so such growth may be false. The precursor's carbon has no sink in the model's main runs, so any that stays shuts the face, and limits the growth by assumption. A lack of deposition by the precursor alone, or a window's upper end, is therefore no sign that it's stable. In the other limit, if its carbon can also become graphite with no barrier, which may be too easy, the precursor alone first goes on depositing at 275 °C in rev-vdW-DF2. Only bare C atoms and chains become graphite, so any other fragments can jam the face, and delay that by over 100 K. In rev-vdW-DF2 at 375 °C a dose converts or removes nearly all of the main solid in the one layer within reach, so with a deeper reach it might go on.", "rev-vdW-DF2": 0.0, "r²SCAN+rVV10": 0.0, "optB88-vdW": 0.0}, {"member": "Si3H8", "note": "Any metal from the precursor by itself grows at this compound face's rates, though it would soon cover the face, so such growth may be false. The precursor's carbon has no sink in the model's main runs, so any that stays shuts the face, and limits the growth by assumption. A lack of deposition by the precursor alone, or a window's upper end, is therefore no sign that it's stable. In the other limit, if its carbon can also become graphite with no barrier, which may be too easy, the precursor alone first goes on depositing at 275 °C in rev-vdW-DF2. Only bare C atoms and chains become graphite, so any other fragments can jam the face, and delay that by over 100 K. In rev-vdW-DF2 at 375 °C a dose converts or removes nearly all of the main solid in the one layer within reach, so with a deeper reach it might go on.", "rev-vdW-DF2": 0.0, "r²SCAN+rVV10": 0.0, "optB88-vdW": 0.0, "RPBE": 0.0}, {"member": "SiCl4 and then H2", "note": "Any metal from the precursor by itself grows at this compound face's rates, though it would soon cover the face, so such growth may be false. The precursor's carbon has no sink in the model's main runs, so any that stays shuts the face, and limits the growth by assumption. A lack of deposition by the precursor alone, or a window's upper end, is therefore no sign that it's stable. In the other limit, if its carbon can also become graphite with no barrier, which may be too easy, the precursor alone first goes on depositing at 275 °C in rev-vdW-DF2. Only bare C atoms and chains become graphite, so any other fragments can jam the face, and delay that by over 100 K.", "rev-vdW-DF2": 0.0, "r²SCAN+rVV10": 0.0, "optB88-vdW": 0.0, "RPBE": 0.0}, {"member": "SiH2Cl2", "note": "Any metal from the precursor by itself grows at this compound face's rates, though it would soon cover the face, so such growth may be false. The precursor's carbon has no sink in the model's main runs, so any that stays shuts the face, and limits the growth by assumption. A lack of deposition by the precursor alone, or a window's upper end, is therefore no sign that it's stable. In the other limit, if its carbon can also become graphite with no barrier, which may be too easy, the precursor alone first goes on depositing at 275 °C in rev-vdW-DF2. Only bare C atoms and chains become graphite, so any other fragments can jam the face, and delay that by over 100 K. Near or below the simulated amounts of Cl*, DFT's layers rebuild the face or react, so their saturation is unsure, and a real face may go on reacting.", "rev-vdW-DF2": 0.0, "r²SCAN+rVV10": 0.0, "optB88-vdW": 0.0, "RPBE": 0.0}, {"member": "SiH2I2", "note": "Any metal from the precursor by itself grows at this compound face's rates, though it would soon cover the face, so such growth may be false. The precursor's carbon has no sink in the model's main runs, so any that stays shuts the face, and limits the growth by assumption. A lack of deposition by the precursor alone, or a window's upper end, is therefore no sign that it's stable. In the other limit, if its carbon can also become graphite with no barrier, which may be too easy, the precursor alone first goes on depositing at 275 °C in rev-vdW-DF2. Only bare C atoms and chains become graphite, so any other fragments can jam the face, and delay that by over 100 K.", "rev-vdW-DF2": 0.0, "r²SCAN+rVV10": 0.0, "optB88-vdW": 0.0, "RPBE": 0.0}, {"member": "SiH3CH3", "note": "Any metal from the precursor by itself grows at this compound face's rates, though it would soon cover the face, so such growth may be false. The precursor's carbon has no sink in the model's main runs, so any that stays shuts the face, and limits the growth by assumption. A lack of deposition by the precursor alone, or a window's upper end, is therefore no sign that it's stable. In the other limit, if its carbon can also become graphite with no barrier, which may be too easy, the precursor alone first goes on depositing at 275 °C in rev-vdW-DF2. Only bare C atoms and chains become graphite, so any other fragments can jam the face, and delay that by over 100 K. In rev-vdW-DF2 at 375 °C a dose converts or removes nearly all of the main solid in the one layer within reach, so with a deeper reach it might go on.", "rev-vdW-DF2": 0.0, "r²SCAN+rVV10": 0.0, "optB88-vdW": 0.0, "RPBE": 0.0}, {"member": "SiH3Cl", "note": "Any metal from the precursor by itself grows at this compound face's rates, though it would soon cover the face, so such growth may be false. The precursor's carbon has no sink in the model's main runs, so any that stays shuts the face, and limits the growth by assumption. A lack of deposition by the precursor alone, or a window's upper end, is therefore no sign that it's stable. In the other limit, if its carbon can also become graphite with no barrier, which may be too easy, the precursor alone first goes on depositing at 275 °C in rev-vdW-DF2. Only bare C atoms and chains become graphite, so any other fragments can jam the face, and delay that by over 100 K. CoCl2 leaves as fast as its vapour pressure in the model allows at 275 to 350 °C in r²SCAN+rVV10. That rate is an upper bound, and the pressure can be several powers of ten off, so any etching, onset or end of growth there is unsure. In rev-vdW-DF2 at 375 °C a dose converts or removes nearly all of the main solid in the one layer within reach, so with a deeper reach it might go on.", "rev-vdW-DF2": 0.0, "r²SCAN+rVV10": 0.0, "optB88-vdW": 0.0, "RPBE": 0.0}, {"member": "SiH3N(CH3)2", "note": "Any metal from the precursor by itself grows at this compound face's rates, though it would soon cover the face, so such growth may be false. The precursor's carbon has no sink in the model's main runs, so any that stays shuts the face, and limits the growth by assumption. A lack of deposition by the precursor alone, or a window's upper end, is therefore no sign that it's stable. In the other limit, if its carbon can also become graphite with no barrier, which may be too easy, the precursor alone first goes on depositing at 275 °C in rev-vdW-DF2. Only bare C atoms and chains become graphite, so any other fragments can jam the face, and delay that by over 100 K. In rev-vdW-DF2 at 375 °C a dose converts or removes nearly all of the main solid in the one layer within reach, so with a deeper reach it might go on.", "rev-vdW-DF2": 0.0, "r²SCAN+rVV10": 0.0, "optB88-vdW": 0.0, "RPBE": 0.0}, {"member": "SiH4", "note": "Any metal from the precursor by itself grows at this compound face's rates, though it would soon cover the face, so such growth may be false. The precursor's carbon has no sink in the model's main runs, so any that stays shuts the face, and limits the growth by assumption. A lack of deposition by the precursor alone, or a window's upper end, is therefore no sign that it's stable. In the other limit, if its carbon can also become graphite with no barrier, which may be too easy, the precursor alone first goes on depositing at 275 °C in rev-vdW-DF2. Only bare C atoms and chains become graphite, so any other fragments can jam the face, and delay that by over 100 K. In rev-vdW-DF2 at 375 °C a dose converts or removes nearly all of the main solid in the one layer within reach, so with a deeper reach it might go on.", "rev-vdW-DF2": 0.0, "r²SCAN+rVV10": 0.0, "optB88-vdW": 0.0}, {"member": "SiH4 and then H2", "note": "Any metal from the precursor by itself grows at this compound face's rates, though it would soon cover the face, so such growth may be false. The precursor's carbon has no sink in the model's main runs, so any that stays shuts the face, and limits the growth by assumption. A lack of deposition by the precursor alone, or a window's upper end, is therefore no sign that it's stable. In the other limit, if its carbon can also become graphite with no barrier, which may be too easy, the precursor alone first goes on depositing at 275 °C in rev-vdW-DF2. Only bare C atoms and chains become graphite, so any other fragments can jam the face, and delay that by over 100 K. In rev-vdW-DF2 at 375 °C a dose converts or removes nearly all of the main solid in the one layer within reach, so with a deeper reach it might go on.", "rev-vdW-DF2": 0.0, "r²SCAN+rVV10": 0.0, "optB88-vdW": 0.0}, {"member": "SiHCl3 and then H2", "note": "Any metal from the precursor by itself grows at this compound face's rates, though it would soon cover the face, so such growth may be false. The precursor's carbon has no sink in the model's main runs, so any that stays shuts the face, and limits the growth by assumption. A lack of deposition by the precursor alone, or a window's upper end, is therefore no sign that it's stable. In the other limit, if its carbon can also become graphite with no barrier, which may be too easy, the precursor alone first goes on depositing at 275 °C in rev-vdW-DF2. Only bare C atoms and chains become graphite, so any other fragments can jam the face, and delay that by over 100 K.", "rev-vdW-DF2": 0.0, "r²SCAN+rVV10": 0.0, "optB88-vdW": 0.0, "RPBE": 0.0}]}]}